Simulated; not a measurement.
{"title": "He dissolved in RhAl, between its sites and at its vacancies", "series": ["He in intermetallic compounds, at vacancies", "He in intermetallic compounds, between the sites", "Light impurities in RhAl, at Al vacancies", "Light impurities in RhAl, at Rh vacancies", "Light impurities in RhAl, between the sites"], "method": "Plane-wave PAW DFT in VASP 6.6.1, in a neutral periodic cell of the ideal crystal, of fixed size, with no spin–orbit coupling. The supercells have no spin, though PBEsol tested the guest's main structures for a moment. The learned potentials PET-MAD-S 1.6 and PET-OMAD-S 1.0 proposed structures and shaped the optimiser's steps, and give none of the values. r²SCAN relaxed them with quicker settings: a coarse 2×2×2 k-mesh, a smearing of 0.2 eV, a cutoff of 400 eV, and softer PAW datasets, some with fewer semicore shells. Those also gave the guest's force constants, by central differences with the host held still. Its final energies are single points at 500 eV, with the recommended or harder datasets, on a 5×5×5 mesh in the coarse mesh's density (Harris's energy), extrapolated from a smearing of 0.1 eV to none. For those each structure was given any symmetry that it had within 0.1 Å, and stretched to those datasets' lattice, which was relaxed at 800 eV. r²SCAN+rVV10, PBEsol and RPBE gave single points at those structures on the coarse mesh, stretched to each one's own lattice (for r²SCAN+rVV10 only to first order, by the pressure), and take r²SCAN's correction for the mesh and its force constants. Each relaxed its own gases and elements.", "search": "Each potential relaxed the guest from starts all over the crystal and within 2.8 Å of each vacancy, and shook the lowest forms. Forms with a neighbour of another element in the vacancy, and the guest at that neighbour's site, were also sought. r²SCAN screened the unlike low ones by single points, and relaxed the likeliest. A lower form can be missed, and the guest meets no other defect or guest. Twenty random cases were searched again, harder and from another seed but with the same potentials. They gave no lower interstitial, and one trap that was 0.04 eV lower. ", "definitions": "A solution energy is that of putting one guest atom in the crystal, in the lowest form found, and is positive where that costs energy. It's static unless it has the zero-point energies, of the guest and the gas alone. At a vacancy the guest may take the empty site or lie beside it, and the removed atom joins its own pure element (face-centred cubic Al; face-centred cubic Rh), so those energies are lower in a crystal that is poor in that element, and the sites are not for one equilibrium. A binding energy is that gained when an interstitial guest meets a vacancy that is already there. A solubility is the guests per host atom in equilibrium with 1 bar of each named gas, for an ideal gas and guests that don't meet. Above about −2 it only says how far the guest's activity must fall for the solution to be dilute, and any compound that the guest forms with the host would cap it. Values at a temperature count the guest's own harmonic vibrations and its equivalent places, but not the host's vibrations, expansion, melting or changes of phase, which can be worth a decade or two. A relaxation volume is the defect's swelling of the crystal at a fixed shape: the rise in the cell's pressure times its volume, over the bulk modulus for an even scaling of the perfect crystal. A free crystal's can differ much where the crystal is anisotropic or its atoms shift under pressure, and a small one even in sign. The strain energy is roughly what the even swelling would release, and hasn't been taken off.", "known_errors": "We found no sound measurement for this sort of guest and host, so these values are unchecked. In tests, a still finer mesh moved solution and binding energies by up to 0.07 eV (6%) in eight cases, harder datasets at 600 eV by up to 0.04 eV (1%) in six, and a self-consistent density moved five solution energies by up to 0.03 eV (1%). Seventeen metals' vacancies were within 3% of a second program's. The fine mesh's own correction can be 0.6 eV (20 to 60%), so the other methods, which borrow it, aren't wholly independent. The cell's size wasn't tested. Relaxation volumes come from the coarse mesh, and were up to 12% off for five interstitials, and probably about 20% for copper's vacancy, though one doubtful test gave 50%.", "host": {"name": "RhAl", "structure": "CsCl type", "space_group": "Pm-3m (221)", "r²SCAN lattice constants, Å": [2.979, 2.979, 2.979], "r²SCAN bulk modulus, under a uniform stretch with no relaxation, GPa": 214, "supercell": "108 sites, about 13 Å or more from their images", "formation energy, eV per atom": {"r²SCAN": -1.17, "r²SCAN+rVV10": -1.16, "PBEsol": -1.09, "RPBE": -1.07}, "r²SCAN mean Bader charges, e": {"Rh": -2.08, "Al": 2.08}}, "forms": {"as an interstitial": {"solution energy, eV": {"from He gas": {"static": {"r²SCAN": 5.55, "r²SCAN+rVV10": 5.58, "PBEsol": 5.35, "RPBE": 5.4}, "with zero-point energies": {"r²SCAN": 5.67, "r²SCAN+rVV10": 5.7, "PBEsol": 5.48, "RPBE": 5.53}}}, "agreement": "r²SCAN, r²SCAN+rVV10, PBEsol and RPBE put the static solution energy from He gas from 5.35 to 5.58 eV, a spread of 4% of r²SCAN's value.", "log₁₀ of the solubility in this form": {"under He": {"100 °C": {"r²SCAN": -81.3, "r²SCAN+rVV10": -81.8, "PBEsol": -78.7, "RPBE": -79.4}, "400 °C": {"r²SCAN": -47.5, "r²SCAN+rVV10": -47.7, "PBEsol": -46.0, "RPBE": -46.4}, "800 °C": {"r²SCAN": -31.8, "r²SCAN+rVV10": -31.9, "PBEsol": -30.9, "RPBE": -31.1}}}, "r²SCAN's lowest form": {"form": "The guest lies 1.03 Å from the nearest site, which is one of Al.", "guest's nearest atoms' distances, Å": {"Al": [1.52], "Rh": [1.89]}, "guest's Bader charge, e": -0.17, "guest's Bader volume, Å³": 3.8, "quanta of the guest's vibrations, meV": [55, 55, 136], "relaxation volume, Å³": 9.9, "strain energy of the fixed cell, eV": 0.05, "atoms around the guest (x y z from it, Å)": "Al -0.88 -0.88 -0.88; Rh 1.09 1.09 1.09; Rh 0.93 -2.11 0.93; Rh -2.11 0.93 0.93; Rh 0.93 0.93 -2.11; Al -0.59 -0.59 2.41; Al -0.59 2.41 -0.59; Al 2.41 -0.59 -0.59; Rh -2.08 -2.08 0.89; Rh -2.08 0.89 -2.08; Rh 0.89 -2.08 -2.08; Al 2.40 2.40 -0.60; Al 2.40 -0.60 2.40; Al -0.60 2.40 2.40"}, "other low forms": [{"static energy over that form, eV": {"r²SCAN": 0.02, "r²SCAN+rVV10": 0.02, "PBEsol": 0.03, "RPBE": 0.03}, "in r²SCAN": {"form": "The guest lies 1.05 Å from the nearest site, which is one of Al.", "guest's nearest atoms' distances, Å": {"Al": [1.53]}, "guest's Bader charge, e": -0.17, "guest's Bader volume, Å³": 3.8, "quanta of the guest's vibrations, meV": [58, 59, 124], "relaxation volume, Å³": 9.7, "strain energy of the fixed cell, eV": 0.04, "atoms around the guest (x y z from it, Å)": "Al 1.08 0.00 1.08; Rh -0.88 -1.63 -0.88; Rh -0.88 1.63 -0.88; Al -2.30 0.00 0.74; Al 0.74 0.00 -2.30; Rh -0.74 1.48 2.22; Rh -0.74 -1.48 2.22; Rh 2.22 1.48 -0.74; Rh 2.22 -1.48 -0.74; Al 0.72 -2.96 0.72; Al 0.72 2.96 0.72; Al -2.26 0.00 -2.26"}}]}, "at the Al vacancy": {"lone vacancy's formation energy, eV": {"r²SCAN": 2.05, "r²SCAN+rVV10": 2.14, "PBEsol": 2.15, "RPBE": 1.8}, "solution energy, with the making of the vacancy, eV": {"from He gas": {"static": {"r²SCAN": 3.74, "r²SCAN+rVV10": 3.8, "PBEsol": 3.76, "RPBE": 3.55}, "with zero-point energies": {"r²SCAN": 3.83, "r²SCAN+rVV10": 3.89, "PBEsol": 3.85, "RPBE": 3.64}}}, "binding energy, eV": {"static": {"r²SCAN": 3.85, "r²SCAN+rVV10": 3.92, "PBEsol": 3.73, "RPBE": 3.65}, "with zero-point energies": {"r²SCAN": 3.89, "r²SCAN+rVV10": 3.95, "PBEsol": 3.77, "RPBE": 3.68}}, "agreement": "r²SCAN, r²SCAN+rVV10, PBEsol and RPBE put the static binding energy from 3.65 to 3.92 eV, a spread of 7% of r²SCAN's value.", "log₁₀ of the vacancies per host atom that would trap half of the guests": {"100 °C": {"r²SCAN": -51.7, "r²SCAN+rVV10": -52.5, "PBEsol": -50.1, "RPBE": -49.0}, "400 °C": {"r²SCAN": -28.3, "r²SCAN+rVV10": -28.8, "PBEsol": -27.4, "RPBE": -26.8}, "800 °C": {"r²SCAN": -17.5, "r²SCAN+rVV10": -17.8, "PBEsol": -16.9, "RPBE": -16.5}}, "in r²SCAN": {"form": "The guest is on a site of Al, 0.0 Å from its centre.", "guest's nearest atoms' distances, Å": {"Rh": [2.63, 2.63, 2.63, 2.63, 2.63, 2.63, 2.63, 2.63], "Al": [2.93, 2.93, 2.93, 2.93, 2.93, 2.93]}, "guest's Bader charge, e": -0.1, "guest's Bader volume, Å³": 5.1, "quanta of the guest's vibrations, meV": [60, 60, 60], "relaxation volume, Å³": -2.4, "strain energy of the fixed cell, eV": 0.0, "atoms around the guest (x y z from it, Å)": "Rh 1.52 -1.52 -1.52; Rh -1.52 1.52 -1.52; Rh 1.52 1.52 1.52; Rh -1.52 -1.52 -1.52; Rh 1.52 -1.52 1.52; Rh -1.52 1.52 1.52; Rh -1.52 -1.52 1.52; Rh 1.52 1.52 -1.52; Al 0.00 -2.93 0.00; Al 0.00 0.00 2.93; Al -2.93 0.00 0.00; Al 0.00 0.00 -2.93; Al 2.93 0.00 0.00; Al 0.00 2.93 0.00"}}, "at the Rh vacancy": {"lone vacancy's formation energy, eV": {"r²SCAN": 1.96, "r²SCAN+rVV10": 2.02, "PBEsol": 1.9, "RPBE": 1.78}, "solution energy, with the making of the vacancy, eV": {"from He gas": {"static": {"r²SCAN": 3.54, "r²SCAN+rVV10": 3.56, "PBEsol": 3.29, "RPBE": 3.37}, "with zero-point energies": {"r²SCAN": 3.63, "r²SCAN+rVV10": 3.66, "PBEsol": 3.39, "RPBE": 3.47}}}, "binding energy, eV": {"static": {"r²SCAN": 3.97, "r²SCAN+rVV10": 4.04, "PBEsol": 3.96, "RPBE": 3.81}, "with zero-point energies": {"r²SCAN": 4.0, "r²SCAN+rVV10": 4.07, "PBEsol": 3.98, "RPBE": 3.83}}, "agreement": "r²SCAN, r²SCAN+rVV10, PBEsol and RPBE put the static binding energy from 3.81 to 4.04 eV, a spread of 6% of r²SCAN's value.", "log₁₀ of the vacancies per host atom that would trap half of the guests": {"100 °C": {"r²SCAN": -53.2, "r²SCAN+rVV10": -54.1, "PBEsol": -53.0, "RPBE": -51.0}, "400 °C": {"r²SCAN": -29.1, "r²SCAN+rVV10": -29.6, "PBEsol": -29.0, "RPBE": -27.9}, "800 °C": {"r²SCAN": -18.0, "r²SCAN+rVV10": -18.3, "PBEsol": -17.9, "RPBE": -17.2}}, "in r²SCAN": {"form": "The guest is on a site of Rh, 0.0 Å from its centre.", "guest's nearest atoms' distances, Å": {"Al": [2.52, 2.52, 2.52, 2.52, 2.52, 2.52, 2.52, 2.52], "Rh": [3.02, 3.02, 3.02, 3.02, 3.02, 3.02]}, "guest's Bader charge, e": -0.14, "guest's Bader volume, Å³": 5.3, "quanta of the guest's vibrations, meV": [64, 64, 64], "relaxation volume, Å³": -1.1, "strain energy of the fixed cell, eV": 0.0, "atoms around the guest (x y z from it, Å)": "Al -1.45 1.45 1.45; Al 1.45 -1.45 1.45; Al -1.45 -1.45 -1.45; Al -1.45 -1.45 1.45; Al 1.45 1.45 -1.45; Al 1.45 1.45 1.45; Al -1.45 1.45 -1.45; Al 1.45 -1.45 -1.45; Rh 0.00 0.00 3.02; Rh -3.02 0.00 0.00; Rh 0.00 -3.02 0.00; Rh 0.00 3.02 0.00; Rh 0.00 0.00 -3.02; Rh 3.02 0.00 0.00"}}}, "run_times": ["a perfect crystal, relaxed in r²SCAN in VASP, 4 runs (1 to 2 atoms): 44 to 87 s each on 32 vCPUs (AMD EPYC, Intel Xeon).", "a perfect crystal, relaxed in PBEsol in VASP, 3 runs (1 to 2 atoms): 27 to 45 s each on 32 vCPUs (AMD EPYC).", "a perfect crystal, relaxed in RPBE in VASP, 3 runs (1 to 2 atoms): 27 to 59 s each on 32 vCPUs (AMD EPYC).", "a perfect crystal, relaxed in r²SCAN+rVV10 in VASP, 3 runs (1 to 2 atoms): 52 to 92 s each on 32 vCPUs (AMD EPYC).", "a reference gas, relaxed in r²SCAN in VASP, with its vibrations (1 atoms): 48 s on 16 vCPUs (AMD EPYC).", "a reference gas, relaxed in PBEsol in VASP, with its vibrations (1 atoms): 33 s on 16 vCPUs (AMD EPYC).", "a reference gas, relaxed in RPBE in VASP, with its vibrations (1 atoms): 43 s on 16 vCPUs (AMD EPYC).", "a reference gas, relaxed in r²SCAN+rVV10 in VASP, with its vibrations (1 atoms): 65 s on 16 vCPUs (AMD EPYC).", "single points in r²SCAN and r²SCAN+rVV10 in VASP, with Bader charges by critic2, and r²SCAN's levels on the fine mesh, 9 runs (107 to 109 atoms): 1,974 to 5,716 s each on 32 vCPUs (AMD EPYC).", "a PBEsol single point in VASP, on the coarse mesh, 9 runs (107 to 109 atoms): 472 to 939 s each on 16 vCPUs (AMD EPYC, Intel Xeon).", "a RPBE single point in VASP, on the coarse mesh, 9 runs (107 to 109 atoms): 610 to 1,244 s each on 16 vCPUs (AMD EPYC, Intel Xeon).", "a search for forms and paths with the learned potential PET-MAD-S 1.6, which only proposes structures (109 atoms): 1,026 s on 8 vCPUs (AMD EPYC).", "a search for forms and paths with the learned potential PET-OMAD-S 1.0, which only proposes structures (109 atoms): 563 s on 8 vCPUs (AMD EPYC).", "the choice of the next runs, with any further paths from the learned potential PET-MAD-S 1.6, 8 runs: 2 to 378 s each on 4 vCPUs (AMD EPYC, Intel Xeon).", "a r²SCAN single point in VASP, to screen a proposed structure, 14 runs (107 to 109 atoms): 317 to 804 s each on 16 vCPUs (AMD EPYC).", "a r²SCAN relaxation in VASP, with the guest's force constants, 5 runs (108 to 109 atoms): 1,189 to 3,834 s each on 32 vCPUs (AMD EPYC).", "a r²SCAN search for a saddle in VASP, with the guest's force constants and a descent to its ends, 6 runs (109 atoms): 1,525 to 5,781 s each on 32 vCPUs (AMD EPYC, Intel Xeon).", "a r²SCAN search for a saddle in VASP, from an elastic band, with the guest's force constants and a descent to its ends, 2 runs (109 atoms): 2,161 to 12,320 s each on 32 vCPUs (AMD EPYC).", "PBEsol single points in VASP, with and without spin, 4 runs (108 to 109 atoms): 963 to 1,358 s each on 16 vCPUs (AMD EPYC).", "a search for single sites' forms with the learned potential PET-MAD-S 1.6, which only proposes structures, 2 runs (107 atoms): 207 to 597 s each on 4 vCPUs (AMD EPYC).", "a search for single sites' forms with the learned potential PET-OMat-S 1.0, which only proposes structures, 2 runs (107 atoms): 274 to 475 s each on 4 vCPUs (AMD EPYC).", "a r²SCAN relaxation in VASP, 2 runs (107 atoms): 581 to 623 s each on 32 vCPUs (AMD EPYC, Intel Xeon).", "a search for the guest's forms at a vacancy with the learned potential PET-MAD-S 1.6, which only proposes structures, 4 runs (108 atoms): 128 to 204 s each on 8 vCPUs (AMD EPYC).", "a search for the guest's forms at a vacancy with the learned potential PET-OMAD-S 1.0, which only proposes structures, 2 runs (108 atoms): 54 to 138 s each on 8 vCPUs (AMD EPYC, Intel Xeon)."]}